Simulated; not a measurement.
{"material": "Ia-3 Lu₂O₃(110) on P-43m Cu₃TaSe₄(110)", "family": "junctions of semiconductors and insulators", "design": {"substrate": "Cu3TaSe4", "film": "Lu2O3", "fit": 1}, "method": "One abrupt interface between two stoichiometric slabs in vacuum, at 0 K, with the film strained to the substrate. Indices are on the axes of each space group's standard setting. Each crystal was relaxed beforehand in r²SCAN+rVV10 in VASP. The learned potential PET-MAD ranked its faces and endings, and with D3 chose the arrangement, and but for magnetic metals and some other magnets set the film's thinning and inner displacements and each slab's far face, which DFT holds as they are. r²SCAN+rVV10 in our DFT code (PAW, 480 eV, dipole correction) relaxed up to 6 Å on each side of the interface, and the same atoms of each slab alone, for up to three pairs of endings. The values are those of the pair with the highest work of separation less the cost of its two cuts, which is the potential's less what the bare slabs gain in DFT. Band edges are those of the unstrained bulk crystals in HSE06, plus any spin–orbit shift from r²SCAN in VASP, lined up by the atoms' potentials in each slab's middle, and followed to the interface along any field there.", "check_against_measurements": {"summary": "The valence offsets were compared with published measurements on 103 pairs, whatever face was measured, and the conduction offsets on 40, many of them derived from measured gaps. They were 0.91 and 0.93 eV off (root mean square). Half of the valence offsets were within 0.38 eV, but 19 missed by over 1 eV, and the worst by 3.9 eV. Sorted afterwards, those with a face that is said to be made neutral by a partly filled plane, or with a warning of a field, did no better than predicting no change, and those with a gap of over 6 eV were about 1.2 eV off. The work and the dipole are unchecked. About a fifth of the library was added after this comparison: most of its magnets, ordered alloys and semimetals, every crystal of over 24 atoms, and those with Pr, Nd or a noble gas.", "properties": {"valence offset": {"bar": "missed, with a mean error in a change of 0.92 eV, against a bar of 0.35 and 1.76 for predicting no change", "least_change_taken_as_resolved": "0.95 eV"}, "conduction offset": {"bar": "missed, with a mean error in a change of 0.70 eV, against a bar of 0.35 and 1.42 for predicting no change", "least_change_taken_as_resolved": "0.95 eV"}}}, "warnings": ["The 4f electrons of Lu are held in the core, as for a trivalent atom, by pslibrary's PAW files with an added f projector that was set by agreement with VASP.", "Only those faces of Lu₂O₃ that have small cells were tried, so it may have one of lower energy.", "Nothing tests how far the two crystals would react in time, or whether this interface could be grown. Other faces, endings or oxygen contents can give very different values."], "caution": "Some of these results are doubtful; see the notes after them.", "substrate": {"formula": "Cu3TaSe4", "space_group": "P-43m", "face": "(110)", "cells_in_the_ending": 1, "outer_planes_before_relaxing": "CuSe, CuTaSe₂ at 2.0 Å (the cut goes through a plane of Cu₂Se₂, and leaves it partly filled, with CuSe)", "on_the_relaxed_bare_face": "each element's outermost atom lies at a depth of 0.0 Å for Se, 0.3 Å for Cu and 2.0 Å for Ta", "hse06_gap_eV": 2.39, "r2scan_rvv10_gap_without_spin_orbit_coupling_eV": 1.74, "spin_orbit_coupling_included": true, "bare_ionisation_energy_eV": 5.5, "bare_electron_affinity_eV": 3.11}, "film": {"formula": "Lu2O3", "space_group": "Ia-3", "face": "(110)", "cells_in_the_ending": 1, "outer_planes_before_relaxing": "LuO₃, Lu₃O₂ at 0.4 Å, O at 0.6 Å, Lu₃O₃ at 2.0 Å", "on_the_relaxed_bare_face": "each element's outermost atom lies at a depth of 0.0 Å for O and 0.2 Å for Lu", "note": "The lattice lengths are the unstrained crystal's, and the bare levels the strained film's.", "hse06_gap_eV": 5.72, "r2scan_rvv10_gap_without_spin_orbit_coupling_eV": 4.64, "spin_orbit_coupling_included": true, "bare_ionisation_energy_eV": 6.19, "bare_electron_affinity_eV": 0.47}, "fit": "2 cells of Lu₂O₃(110) on 3 of Cu₃TaSe₄(110), with [001] along [1-11], in 134.0 Å² and 320 atoms; the film is strained by −5.0% and −5.0% in the plane and +4.9% along its normal", "values": {"valence_offset_eV": -1.76, "conduction_offset_eV": 1.57, "work_of_separation_J_per_m2": 0.92, "shortest_distance_across_A": 1.85, "interface_dipole_eV": -1.07, "alignment": "straddling (type I), with the lower conduction edge in Cu₃TaSe₄ and the higher valence edge in Cu₃TaSe₄"}, "standard_errors": {"valence_offset_eV": 0.08, "conduction_offset_eV": 0.08, "interface_dipole_eV": 0.04, "shortest_distance_across_A": 0.02}, "definitions": {"valence_offset_eV": "The film's valence edge less the substrate's.", "conduction_offset_eV": "The film's conduction edge less the substrate's.", "work_of_separation_J_per_m2": "The energy to part the interface into two relaxed slabs, with the film still strained.", "shortest_distance_across_A": "The shortest distance between an atom of the substrate and one of the film.", "interface_dipole_eV": "How far joining raises the film's levels against the substrate's, from where a common vacuum level puts them.", "standard_errors": "Rough allowances for tied endings, a field in a slab, charge in r²SCAN's bands or a semimetal's gap on the k-mesh. They aren't statistical, and leave out the method's own error."}, "search": ["the learned potential PET-MAD, with D3's dispersion, relaxed 64 placings of 2 pairs of endings, and has a work of separation of 0.99 J/m² for this one", "Cu₃TaSe₄ ends, before relaxing and in one cell of its face, in CuSe, CuTaSe₂ at 2.0 Å (the cut goes through a plane of Cu₂Se₂, and leaves it partly filled, with CuSe)", "Lu₂O₃ ends, before relaxing and in one cell of its face, in LuO₃, Lu₃O₂ at 0.4 Å, O at 0.6 Å, Lu₃O₃ at 2.0 Å"], "other_endings": ["in the same DFT with Lu₂O₃ ending in Lu₃O₃, LuO₃ at 0.4 Å, LuO₃ at 1.8 Å, Lu₃O₂ at 2.2 Å, which ranks 0.01 J/m² behind: valence offset −1.60 eV, conduction offset +1.73 eV, dipole −1.14 eV and work of separation 0.92 J/m², with a bare ionisation energy of 5.95 eV for Lu₂O₃ and O–Cu nearest across (its joined cell's furthest atom, of Se, moved 1.05 Å; less sure, for a rearranged bare slab)", "another pair of endings ties with the first, in this ranking or in the potential's alone, so its values could have come first"], "bonding": "shortest distance across 1.85 Å (O–Cu, the film's atom first); contacts within 1.17 times their covalent radii and 0.7 Å of both atoms' shortest: O–Cu 3.7 per nm² at 1.85–2.18 Å, Lu–Se 4.5 per nm² at 2.79–3.59 Å, Lu–Ta 0.7 per nm² at 4.07 Å", "structure": {"cell_A": [[5.619, 7.947, 0.0], [-11.239, 7.947, 0.0], [0.0, 0.0, 53.76]], "symbols": "Se Cu Cu Ta Se Se Se Cu Cu Se Cu Ta Se Se Se Cu Cu Se Cu Ta Se Se Se Cu Cu Se Cu Ta Se Se Se Cu Cu Se Cu Ta Se Se Cu Se Se Cu Cu Ta Se Se Se Cu Cu Se Cu Ta Se Se Se Cu Cu Se Cu Ta Se Se Se Cu Cu Se Cu Ta Se Se Se Cu Cu Se Cu Ta Se Se Cu Se Se Cu Cu Ta Se Se Se Cu Cu Se Cu Ta Se Se Se Cu Cu Se Cu Ta Se Se Se Cu Cu Se Cu Ta Se Se Se Cu Cu Se Cu Ta Se Se Cu Se Lu O O O Lu Lu O O O Lu O Lu O O Lu Lu O O Lu O Lu O O O Lu Lu O O O Lu O Lu O O Lu Lu O O Lu O Lu O O O Lu Lu O O O Lu O Lu O O Lu Lu O O Lu O Lu O O O Lu Lu O O O Lu O Lu O O Lu Lu O O Lu O Lu O O O Lu Lu O O O Lu O Lu O O Lu Lu O O Lu O Lu O O O Lu Lu O O O Lu O Lu O O Lu Lu O O Lu O Lu O O O Lu Lu O O O Lu O Lu O O Lu Lu O O Lu O Lu O O O Lu Lu O O O Lu O Lu O O Lu Lu O O Lu O Lu O O O Lu Lu O O O Lu O Lu O O Lu Lu O O Lu O Lu O O O Lu Lu O O O Lu O Lu O O Lu Lu O O Lu O", "substrate_atoms": 120, "positions_from_the_learned_potential_A": [[-1.33, 12.15, 7.38], [-8.18, 6.09, 7.88], [-5.61, 11.94, 9.4], [-2.81, 11.91, 9.35], [-4.23, 13.97, 9.5], [-4.21, 9.96, 9.33], [-1.4, 7.95, 11.37], [-2.87, 9.91, 11.35], [-8.38, 5.93, 11.42], [-1.42, 11.88, 11.36], [-5.62, 7.95, 13.37], [-2.81, 7.95, 13.37], [-4.22, 9.94, 13.37], [-4.22, 13.9, 13.37], [-1.4, 11.92, 15.34], [-8.43, 5.96, 15.35], [-2.81, 9.93, 15.35], [-1.4, 7.95, 15.37], [-5.62, 11.92, 17.34], [-2.81, 11.92, 17.34], [-4.22, 13.92, 17.34], [-4.22, 9.92, 17.34], [-1.4, 7.95, 19.32], [-2.81, 9.93, 19.33], [-8.43, 5.96, 19.33], [-1.4, 11.92, 19.34], [-5.62, 7.95, 21.32], [-2.81, 7.95, 21.32], [-4.22, 9.94, 21.32], [-4.22, 13.9, 21.32], [-1.38, 11.88, 23.26], [-8.36, 5.97, 23.33], [-2.83, 9.93, 23.25], [-1.42, 7.95, 23.33], [-5.45, 12.24, 24.9], [-2.77, 11.79, 25.26], [-3.82, 13.99, 25.52], [-4.41, 10.05, 25.07], [-5.04, 6.52, 27.43], [-1.43, 11.0, 27.08], [-6.95, 12.15, 7.38], [3.06, 6.09, 7.88], [0.01, 4.0, 9.4], [-8.42, 11.91, 9.35], [1.39, 6.02, 9.5], [1.41, 2.01, 9.33], [-7.02, 7.95, 11.37], [-8.49, 9.91, 11.35], [2.86, 5.93, 11.42], [-7.03, 11.88, 11.36], [-0.0, 0.0, 13.37], [-8.43, 7.95, 13.37], [1.4, 2.0, 13.37], [1.4, 5.95, 13.37], [-7.02, 11.92, 15.34], [2.81, 5.96, 15.35], [-8.43, 9.93, 15.35], [-7.02, 7.95, 15.37], [-0.0, 3.97, 17.34], [2.81, 3.97, 17.34], [1.4, 5.97, 17.34], [1.4, 1.98, 17.34], [-7.02, 7.95, 19.32], [-8.43, 9.93, 19.33], [2.81, 5.96, 19.33], [-7.02, 11.92, 19.34], [-0.0, 0.0, 21.32], [-8.43, 7.95, 21.32], [1.4, 2.0, 21.32], [1.4, 5.95, 21.32], [-7.12, 12.07, 23.18], [2.68, 6.08, 23.35], [-8.44, 9.99, 23.36], [-7.01, 7.99, 23.31], [0.15, 3.91, 25.13], [2.94, 4.18, 25.32], [1.39, 6.1, 25.44], [-9.52, 10.05, 25.56], [3.09, 6.33, 27.23], [-6.61, 12.44, 27.0], [-1.33, 4.2, 7.38], [-2.56, 6.09, 7.88], [-5.61, 4.0, 9.4], [-2.81, 3.97, 9.35], [-4.23, 6.02, 9.5], [1.41, 9.96, 9.33], [4.22, 7.95, 11.37], [2.75, 9.91, 11.35], [-2.76, 5.93, 11.42], [-1.42, 3.93, 11.36], [-0.0, 7.95, 13.37], [2.81, 7.95, 13.37], [1.4, 9.94, 13.37], [-4.22, 5.95, 13.37], [-1.4, 3.97, 15.34], [-2.81, 5.96, 15.35], [2.81, 9.93, 15.35], [4.22, 7.95, 15.37], [0.0, 11.92, 17.34], [-2.81, 3.97, 17.34], [-4.22, 5.97, 17.34], [1.4, 9.92, 17.34], [4.22, 7.95, 19.32], [2.81, 9.93, 19.33], [-2.81, 5.96, 19.33], [-1.4, 3.97, 19.34], [0.0, 7.95, 21.32], [2.81, 7.95, 21.32], [1.4, 9.94, 21.32], [-4.22, 5.95, 21.32], [-1.34, 3.99, 23.22], [-2.77, 5.93, 23.28], [-2.74, 1.99, 23.2], [4.25, 7.95, 23.3], [0.04, 11.59, 25.24], [-2.75, 3.78, 25.2], [-4.26, 5.77, 25.38], [1.55, 9.74, 25.21], [-2.84, 5.33, 27.25], [-1.21, 3.55, 27.1], [0.19, 3.12, 46.3], [2.4, 8.49, 46.38], [-2.95, 7.27, 46.24], [-1.89, 3.11, 46.35], [-2.24, 5.21, 46.08], [-7.96, 8.96, 46.02], [-4.26, 4.8, 45.91], [-0.02, 5.12, 45.96], [-9.01, 10.7, 46.22], [-5.03, 6.77, 45.8], [-8.8, 7.83, 44.52], [-2.32, 1.86, 44.7], [-0.06, 2.1, 44.47], [2.19, 5.79, 44.29], [-5.35, 3.86, 44.39], [-2.48, 7.85, 44.24], [1.25, 9.89, 44.26], [-2.08, 5.68, 43.99], [0.15, 5.85, 43.92], [-4.59, 7.83, 43.94], [-8.26, 8.95, 42.6], [-4.41, 4.78, 42.52], [-2.15, 2.59, 42.51], [-9.12, 10.93, 42.48], [0.06, 2.52, 42.32], [-5.44, 6.62, 42.35], [-0.19, 4.61, 42.17], [-10.33, 8.43, 42.17], [0.92, 7.04, 42.16], [-2.37, 4.72, 42.06], [3.8, 7.81, 40.75], [0.39, 11.63, 40.71], [-7.48, 9.49, 40.66], [-1.81, 6.11, 40.48], [-2.51, 1.87, 40.42], [0.3, 5.84, 40.42], [2.41, 5.58, 40.37], [-0.35, 2.19, 40.19], [-11.03, 7.99, 40.13], [-3.2, 3.87, 40.1], [-5.47, 6.94, 38.81], [-0.29, 4.65, 38.68], [-8.71, 11.2, 38.66], [0.78, 7.07, 38.66], [-7.89, 9.15, 38.52], [-2.36, 5.06, 38.53], [-9.94, 8.69, 38.39], [2.73, 9.06, 38.39], [-3.43, 6.87, 38.37], [0.45, 2.75, 38.24], [-3.2, 3.87, 36.95], [0.49, 5.81, 36.91], [-5.73, 6.0, 36.86], [-0.65, 1.78, 36.68], [-2.51, 7.83, 36.63], [-8.13, 11.8, 36.63], [-1.56, 5.93, 36.57], [-7.71, 9.66, 36.39], [2.92, 9.84, 36.34], [1.0, 3.83, 36.3], [-2.66, 4.95, 35.02], [-10.01, 8.78, 34.88], [0.67, 6.6, 34.86], [-3.5, 6.97, 34.87], [-5.55, 6.5, 34.73], [0.15, 2.65, 34.73], [2.63, 8.59, 34.59], [-4.73, 4.46, 34.59], [-1.92, 3.06, 34.57], [-7.98, 8.72, 34.44], [0.99, 3.87, 33.16], [-2.4, 7.67, 33.11], [-1.86, 5.52, 33.04], [1.02, 10.08, 32.86], [0.32, 5.87, 32.78], [-2.51, 1.84, 32.8], [-0.41, 1.6, 32.78], [-5.95, 6.22, 32.56], [-8.21, 11.96, 32.53], [-0.37, 7.87, 32.46], [0.11, 2.94, 31.21], [2.58, 8.59, 31.0], [-3.09, 7.3, 31.06], [-2.05, 3.09, 31.04], [-2.32, 5.19, 30.93], [-8.01, 8.96, 30.79], [-4.38, 4.77, 30.78], [-0.11, 5.11, 30.71], [-9.08, 10.8, 30.84], [-5.17, 6.78, 30.52], [-8.77, 7.68, 29.29], [-2.22, 1.73, 29.26], [-0.02, 1.85, 29.41], [2.02, 5.64, 28.96], [-5.36, 3.83, 29.13], [-10.89, 7.75, 28.95], [1.41, 10.11, 28.99], [-2.22, 5.91, 28.89], [-0.01, 5.92, 28.73], [-4.56, 7.94, 28.67], [-2.62, 11.07, 46.3], [-6.02, 8.49, 46.38], [-5.76, 15.22, 46.24], [-4.7, 11.06, 46.35], [-5.05, 13.16, 46.08], [0.47, 8.96, 46.02], [-7.07, 12.75, 45.91], [-2.83, 13.07, 45.96], [-0.58, 10.7, 46.22], [3.4, 6.77, 45.8], [-0.37, 7.83, 44.52], [-5.13, 9.81, 44.7], [-2.87, 10.04, 44.47], [-6.24, 5.79, 44.29], [-8.16, 11.81, 44.39], [-10.91, 7.85, 44.24], [-7.18, 9.89, 44.26], [-4.89, 13.63, 43.99], [-2.66, 13.8, 43.92], [3.84, 7.83, 43.94], [0.17, 8.95, 42.6], [-7.22, 12.73, 42.52], [-4.96, 10.54, 42.51], [-0.69, 10.93, 42.48], [-2.75, 10.47, 42.32], [2.99, 6.62, 42.35], [-3.0, 12.56, 42.17], [-1.9, 8.43, 42.17], [-7.5, 7.04, 42.16], [-5.18, 12.67, 42.06], [-4.63, 7.81, 40.75], [-8.04, 11.63, 40.71], [0.95, 9.49, 40.66], [-4.62, 14.05, 40.48], [-5.32, 9.81, 40.42], [-8.13, 5.84, 40.42], [-6.02, 5.58, 40.37], [-3.16, 10.14, 40.19], [-2.6, 7.99, 40.13], [-6.0, 11.82, 40.1], [2.96, 6.94, 38.81], [-3.1, 12.6, 38.68], [-0.29, 11.2, 38.66], [-7.65, 7.07, 38.66], [0.54, 9.15, 38.52], [-5.17, 13.0, 38.53], [-1.51, 8.69, 38.39], [-5.7, 9.06, 38.39], [-6.24, 14.82, 38.37], [-2.36, 10.7, 38.24], [-6.01, 11.82, 36.95], [-7.94, 5.81, 36.91], [2.7, 6.0, 36.86], [-3.46, 9.73, 36.68], [-10.94, 7.83, 36.63], [-5.32, 3.85, 36.63], [-4.37, 13.87, 36.57], [0.72, 9.66, 36.39], [-5.51, 9.84, 36.34], [-1.81, 11.78, 36.3], [-5.47, 12.9, 35.02], [-1.59, 8.78, 34.88], [-7.75, 6.6, 34.86], [4.93, 6.97, 34.87], [2.88, 6.5, 34.73], [-2.66, 10.6, 34.73], [-5.8, 8.59, 34.59], [-7.54, 12.41, 34.59], [-4.72, 11.0, 34.57], [0.45, 8.72, 34.44], [-1.8, 11.82, 33.19], [-5.24, 15.59, 33.07], [-4.68, 13.46, 33.05], [-7.43, 10.07, 32.89], [-8.13, 5.87, 32.81], [-5.34, 9.79, 32.82], [-3.21, 9.56, 32.81], [2.49, 6.18, 32.54], [-5.41, 4.04, 32.55], [-8.83, 7.85, 32.48], [-2.69, 10.93, 31.25], [-5.91, 8.66, 31.02], [-5.92, 15.15, 30.97], [-4.87, 11.05, 31.13], [-5.11, 13.11, 30.88], [0.52, 9.05, 30.81], [-7.2, 12.62, 30.66], [-2.82, 13.05, 30.76], [-0.63, 10.84, 30.77], [3.23, 6.67, 30.46], [-0.35, 7.84, 29.3], [-5.19, 9.86, 29.32], [-3.02, 10.09, 29.38], [-6.21, 5.8, 28.87], [-8.32, 11.65, 29.09], [-2.48, 8.09, 29.14], [-7.21, 9.96, 28.98], [-4.82, 13.55, 28.85], [-2.73, 13.71, 28.73], [3.83, 7.7, 28.52]], "relaxed_positions_A": [[-1.33, 12.15, 7.38], [-8.18, 6.09, 7.88], [-5.61, 11.94, 9.4], [-2.81, 11.91, 9.35], [-4.23, 13.97, 9.5], [-4.21, 9.96, 9.33], [-1.4, 7.95, 11.37], [-2.87, 9.91, 11.35], [-8.38, 5.93, 11.42], [-1.42, 11.88, 11.36], [-5.62, 7.95, 13.37], [-2.81, 7.95, 13.37], [-4.22, 9.94, 13.37], [-4.22, 13.9, 13.37], [-1.4, 11.92, 15.34], [-8.43, 5.96, 15.35], [-2.81, 9.93, 15.35], [-1.4, 7.95, 15.37], [-5.62, 11.92, 17.34], [-2.81, 11.92, 17.34], [-4.22, 13.92, 17.34], [-4.22, 9.92, 17.34], [-1.4, 7.95, 19.32], [-2.81, 9.93, 19.33], [-8.43, 5.96, 19.33], [-1.4, 11.92, 19.34], [-5.62, 7.95, 21.32], [-2.81, 7.95, 21.32], [-4.22, 9.94, 21.32], [-4.22, 13.9, 21.32], [-1.36, 11.88, 23.23], [-8.34, 5.96, 23.31], [-2.83, 9.94, 23.25], [-1.41, 7.94, 23.32], [-5.49, 12.18, 24.95], [-2.78, 11.82, 25.24], [-3.89, 13.98, 25.43], [-4.39, 10.03, 25.08], [-5.01, 6.47, 27.52], [-1.47, 11.13, 27.11], [-6.95, 12.15, 7.38], [3.06, 6.09, 7.88], [0.01, 4.0, 9.4], [-8.42, 11.91, 9.35], [1.39, 6.02, 9.5], [1.41, 2.01, 9.33], [-7.02, 7.95, 11.37], [-8.49, 9.91, 11.35], [2.86, 5.93, 11.42], [-7.03, 11.88, 11.36], [0.0, 0.0, 13.37], [-8.43, 7.95, 13.37], [1.4, 2.0, 13.37], [1.4, 5.95, 13.37], [-7.02, 11.92, 15.34], [2.81, 5.96, 15.35], [-8.43, 9.93, 15.35], [-7.02, 7.95, 15.37], [0.0, 3.97, 17.34], [2.81, 3.97, 17.34], [1.4, 5.97, 17.34], [1.4, 1.98, 17.34], [-7.02, 7.95, 19.32], [-8.43, 9.93, 19.33], [2.81, 5.96, 19.33], [-7.02, 11.92, 19.34], [0.0, 0.0, 21.32], [-8.43, 7.95, 21.32], [1.4, 2.0, 21.32], [1.4, 5.95, 21.32], [-7.1, 12.07, 23.18], [2.71, 6.07, 23.34], [-8.42, 10.01, 23.33], [-7.0, 7.99, 23.3], [0.13, 3.97, 25.18], [2.92, 4.17, 25.31], [1.41, 6.13, 25.45], [-9.58, 10.06, 25.47], [3.09, 6.34, 27.28], [-6.66, 12.43, 27.02], [-1.33, 4.2, 7.38], [-2.56, 6.09, 7.88], [-5.61, 4.0, 9.4], [-2.81, 3.97, 9.35], [-4.23, 6.02, 9.5], [1.41, 9.96, 9.33], [4.22, 7.95, 11.37], [2.75, 9.91, 11.35], [-2.76, 5.93, 11.42], [-1.42, 3.93, 11.36], [0.0, 7.95, 13.37], [2.81, 7.95, 13.37], [1.4, 9.94, 13.37], [-4.22, 5.95, 13.37], [-1.4, 3.97, 15.34], [-2.81, 5.96, 15.35], [2.81, 9.93, 15.35], [4.22, 7.95, 15.37], [0.0, 11.92, 17.34], [-2.81, 3.97, 17.34], [-4.22, 5.97, 17.34], [1.4, 9.92, 17.34], [4.22, 7.95, 19.32], [2.81, 9.93, 19.33], [-2.81, 5.96, 19.33], [-1.4, 3.97, 19.34], [0.0, 7.95, 21.32], [2.81, 7.95, 21.32], [1.4, 9.94, 21.32], [-4.22, 5.95, 21.32], [-1.36, 3.99, 23.24], [-2.79, 5.94, 23.32], [-2.75, 1.98, 23.21], [4.25, 7.95, 23.3], [0.02, 11.64, 25.24], [-2.79, 3.79, 25.21], [-4.27, 5.79, 25.42], [1.5, 9.76, 25.19], [-2.87, 5.33, 27.32], [-1.27, 3.56, 27.11], [0.19, 3.12, 46.31], [2.4, 8.49, 46.38], [-2.96, 7.27, 46.25], [-1.9, 3.11, 46.35], [-2.24, 5.21, 46.09], [-7.97, 8.96, 46.02], [-4.27, 4.8, 45.91], [-0.03, 5.12, 45.97], [-9.01, 10.7, 46.22], [-5.03, 6.77, 45.81], [-8.8, 7.83, 44.52], [-2.32, 1.86, 44.7], [-0.07, 2.09, 44.48], [2.18, 5.78, 44.29], [-5.35, 3.86, 44.4], [-2.48, 7.84, 44.25], [1.24, 9.89, 44.26], [-2.08, 5.68, 44.0], [0.14, 5.85, 43.93], [-4.6, 7.83, 43.95], [-8.26, 8.95, 42.61], [-4.41, 4.78, 42.52], [-2.16, 2.59, 42.52], [-9.12, 10.93, 42.49], [0.06, 2.52, 42.33], [-5.45, 6.62, 42.36], [-0.19, 4.61, 42.18], [-10.33, 8.43, 42.18], [0.92, 7.04, 42.17], [-2.38, 4.72, 42.06], [3.79, 7.81, 40.75], [0.39, 11.63, 40.72], [-7.48, 9.49, 40.66], [-1.81, 6.1, 40.48], [-2.51, 1.87, 40.43], [0.29, 5.84, 40.43], [2.4, 5.57, 40.37], [-0.35, 2.19, 40.19], [-11.03, 7.99, 40.14], [-3.2, 3.87, 40.11], [-5.47, 6.93, 38.82], [-0.3, 4.65, 38.68], [-8.72, 11.19, 38.67], [0.78, 7.06, 38.67], [-7.9, 9.15, 38.53], [-2.36, 5.06, 38.53], [-9.95, 8.68, 38.39], [2.73, 9.06, 38.4], [-3.43, 6.87, 38.38], [0.45, 2.75, 38.24], [-3.21, 3.87, 36.96], [0.48, 5.81, 36.92], [-5.74, 6.0, 36.86], [-0.66, 1.78, 36.69], [-2.51, 7.83, 36.63], [-8.13, 11.8, 36.63], [-1.56, 5.93, 36.58], [-7.72, 9.65, 36.4], [2.92, 9.84, 36.34], [0.99, 3.83, 36.31], [-2.66, 4.95, 35.02], [-10.02, 8.78, 34.89], [0.67, 6.6, 34.87], [-3.51, 6.97, 34.87], [-5.56, 6.5, 34.73], [0.15, 2.65, 34.73], [2.63, 8.59, 34.6], [-4.73, 4.46, 34.6], [-1.92, 3.05, 34.58], [-7.98, 8.71, 34.45], [0.96, 3.86, 33.17], [-2.4, 7.67, 33.15], [-1.86, 5.53, 33.08], [1.02, 10.08, 32.88], [0.31, 5.86, 32.83], [-2.51, 1.84, 32.84], [-0.42, 1.59, 32.8], [-5.98, 6.18, 32.6], [-8.24, 11.95, 32.57], [-0.36, 7.86, 32.49], [0.1, 2.94, 31.25], [2.57, 8.58, 31.05], [-3.11, 7.25, 31.11], [-2.05, 3.08, 31.08], [-2.33, 5.16, 31.0], [-7.99, 8.98, 30.87], [-4.39, 4.75, 30.83], [-0.14, 5.1, 30.78], [-9.09, 10.79, 30.88], [-5.17, 6.76, 30.61], [-8.8, 7.71, 29.38], [-2.25, 1.72, 29.33], [-0.07, 1.86, 29.45], [2.02, 5.62, 29.04], [-5.36, 3.81, 29.21], [-10.91, 7.76, 29.07], [1.39, 10.11, 29.05], [-2.19, 5.87, 28.95], [-0.0, 5.91, 28.85], [-4.55, 7.89, 28.76], [-2.62, 11.06, 46.31], [-6.03, 8.49, 46.38], [-5.77, 15.22, 46.25], [-4.71, 11.06, 46.35], [-5.05, 13.15, 46.09], [0.46, 8.96, 46.02], [-7.08, 12.74, 45.91], [-2.84, 13.07, 45.97], [-0.58, 10.7, 46.22], [3.4, 6.77, 45.81], [-0.37, 7.83, 44.52], [-5.13, 9.8, 44.7], [-2.88, 10.04, 44.48], [-6.25, 5.78, 44.29], [-8.16, 11.81, 44.4], [-10.91, 7.84, 44.25], [-7.19, 9.89, 44.26], [-4.89, 13.63, 44.0], [-2.67, 13.8, 43.93], [3.83, 7.83, 43.95], [0.17, 8.95, 42.61], [-7.22, 12.73, 42.52], [-4.96, 10.53, 42.52], [-0.69, 10.93, 42.49], [-2.75, 10.47, 42.33], [2.98, 6.62, 42.36], [-3.0, 12.55, 42.18], [-1.9, 8.43, 42.18], [-7.51, 7.04, 42.17], [-5.19, 12.66, 42.06], [-4.64, 7.81, 40.75], [-8.04, 11.63, 40.72], [0.95, 9.49, 40.66], [-4.62, 14.05, 40.48], [-5.32, 9.81, 40.43], [-8.13, 5.84, 40.43], [-6.03, 5.57, 40.37], [-3.16, 10.14, 40.19], [-2.6, 7.99, 40.14], [-6.01, 11.81, 40.11], [2.96, 6.93, 38.82], [-3.1, 12.6, 38.68], [-0.29, 11.19, 38.67], [-7.65, 7.06, 38.67], [0.53, 9.15, 38.53], [-5.17, 13.0, 38.53], [-1.52, 8.68, 38.39], [-5.7, 9.06, 38.4], [-6.24, 14.82, 38.38], [-2.36, 10.7, 38.24], [-6.02, 11.82, 36.96], [-7.95, 5.81, 36.92], [2.69, 6.0, 36.86], [-3.47, 9.73, 36.69], [-10.94, 7.83, 36.63], [-5.32, 3.85, 36.63], [-4.37, 13.87, 36.58], [0.71, 9.65, 36.4], [-5.51, 9.84, 36.34], [-1.82, 11.78, 36.31], [-5.47, 12.9, 35.02], [-1.59, 8.78, 34.89], [-7.76, 6.6, 34.87], [4.92, 6.97, 34.87], [2.87, 6.5, 34.73], [-2.66, 10.59, 34.73], [-5.8, 8.59, 34.6], [-7.54, 12.41, 34.6], [-4.73, 11.0, 34.58], [0.45, 8.71, 34.45], [-1.83, 11.81, 33.2], [-5.23, 15.6, 33.12], [-4.67, 13.47, 33.07], [-7.42, 10.07, 32.9], [-8.14, 5.86, 32.85], [-5.34, 9.8, 32.86], [-3.22, 9.54, 32.82], [2.46, 6.16, 32.57], [-5.43, 4.02, 32.59], [-8.82, 7.84, 32.52], [-2.7, 10.93, 31.29], [-5.9, 8.64, 31.08], [-5.94, 15.13, 31.03], [-4.86, 11.05, 31.17], [-5.12, 13.1, 30.94], [0.52, 9.05, 30.88], [-7.2, 12.62, 30.75], [-2.86, 13.05, 30.81], [-0.64, 10.83, 30.82], [3.23, 6.67, 30.54], [-0.36, 7.81, 29.4], [-5.16, 9.81, 29.41], [-3.0, 10.02, 29.45], [-6.23, 5.79, 28.95], [-8.27, 11.66, 29.2], [-2.49, 8.03, 29.22], [-7.17, 9.98, 29.08], [-4.83, 13.57, 28.91], [-2.75, 13.75, 28.82], [3.82, 7.69, 28.61]], "largest_force_eV_per_A": 0.063}, "notes_on_the_results": {"known_limit": "Where our DFT code holds a lanthanide's 4f shell in the core, it uses pslibrary's PAW files with an added f projector. That projector was set by agreement with VASP, so a repeat in VASP isn't wholly independent. ", "warnings": ["Cu₃TaSe₄'s bare levels, and so the dipole, are those of its partly filled plane, and may be far from a real surface's. So may the line-up, where the crystals hardly bond.", "In the slab of Lu₂O₃, the elements' potentials have shifted from the bulk's by amounts that differ by 0.31 eV, and their mean places its edges.", "The joined cell has rearranged, moving an atom of Cu in Cu₃TaSe₄ by 3.5 Å, and another search could end elsewhere.", "The crystals have begun to react or mix, and the values include that. These atoms have lost at least half of their shortest bonds to their own crystal, and are bonded to the other: 1 Cu of Cu₃TaSe₄ (from Se to O).", "Alone, the slab of Cu₃TaSe₄ has rearranged, moving an atom of Cu by 3.1 Å. Its bare levels are that slab's, and the work is measured against it."]}, "run_times": ["structure search with the learned potential PET-MAD and D3 (320 atoms): 1,158 s on 16 vCPUs (AMD EPYC).", "r²SCAN+rVV10 potentials and edges of a bulk crystal in our DFT code (8 atoms): 5 s on 16 vCPUs (AMD EPYC).", "HSE06 band edges of a bulk crystal in our DFT code (8 atoms): 12 s on 16 vCPUs (AMD EPYC).", "r²SCAN+rVV10 potentials and edges of a bulk crystal in our DFT code (40 atoms): 13 s on 16 vCPUs (AMD EPYC).", "HSE06 band edges of a bulk crystal in our DFT code (40 atoms): 102 s on 60 vCPUs (AMD EPYC).", "r²SCAN+rVV10 relaxation of a slab in our DFT code, 5 runs (320 atoms): 9,338 to 17,833 s each on 60 vCPUs (AMD EPYC, Intel Xeon).", "r²SCAN+rVV10 single point of a slab in our DFT code, 2 runs (320 atoms): 6,024 to 7,561 s each on 60 vCPUs (Intel Xeon).", "r²SCAN+rVV10 relaxation of a slab in our DFT code (120 atoms): 260 s on 16 vCPUs (AMD EPYC).", "r²SCAN+rVV10 single point of a slab in our DFT code (120 atoms): 101 s on 16 vCPUs (AMD EPYC).", "r²SCAN+rVV10 relaxation of a slab in our DFT code, 2 runs (200 atoms): 1,294 to 1,562 s each on 16 vCPUs (AMD EPYC).", "r²SCAN+rVV10 single point of a slab in our DFT code, 2 runs (200 atoms): 587 to 659 s each on 16 vCPUs (AMD EPYC)."]}